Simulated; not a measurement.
{"material": "P-6m2 WC(11-20) on P6₃/mmc MoSe₂(0001)", "family": "metals on semiconductors and insulators", "design": {"substrate": "MoSe2", "film": "WC", "fit": 1}, "method": "One abrupt interface between two stoichiometric slabs in vacuum, at 0 K, with the film strained to the substrate. Indices are on the axes of each space group's standard setting. Each crystal was relaxed beforehand in r²SCAN+rVV10 in VASP. The learned potential PET-MAD ranked its faces and endings, and with D3 chose the arrangement, and but for magnetic metals and some other magnets set the film's thinning and inner displacements and each slab's far face, which DFT holds as they are. r²SCAN+rVV10 in our DFT code (PAW, 480 eV, dipole correction) relaxed up to 6 Å on each side of the interface, and the same atoms of each slab alone, for up to three pairs of endings. The values are those of the pair with the highest work of separation less the cost of its two cuts, which is the potential's less what the bare slabs gain in DFT. Band edges are those of the unstrained bulk crystals in HSE06, plus any spin–orbit shift from r²SCAN in VASP, lined up by the atoms' potentials in each slab's middle, and followed to the interface along any field there.", "check_against_measurements": {"summary": "The barriers were compared with published measurements on 249 pairs, whatever face was measured and with a pair's two barriers related by its measured gap, and were 0.45 eV off for electrons and 0.53 for holes (root mean square), with the largest misses on wide gaps. Their differences between two substrates under one metal beat predicting none, though for electrons only narrowly without the gaps of over 5 eV, but those between two metals on one substrate didn't: they were 0.44 eV off against 0.38, though 70% of those measured at 0.2 eV or more had the right sign. The works were compared with those of 62 pairs, mostly from liquid drops on ceramics or glass and then raised by 28% (the median by which the solid metals' calculated surface energies exceed their liquids' measured surface tensions), and were 0.76 J/m² too high on average, most of all on nitrides, SiC and diamond, and their differences were worse than predicting none (1.04 against 0.54 J/m²). The dipole is unchecked. Where two metals' barriers were calculated to differ by 0.65 eV or more, the measured difference was typically a third of that, so a ranking of metals is the calculation's, and may not hold in real contacts. The 25 electron barriers that were calculated at 0.6 eV or less, with 1.5 eV or more for holes, were 0.5 eV too low on average. About a fifth of the library was added after this comparison: most of its magnets, ordered alloys and semimetals, every crystal of over 24 atoms, and those with Pr, Nd or a noble gas. Eleven electron barriers with those metals, seven of them Cr's, were then 0.77 eV off, or 0.43 without Cr on BN, which was 2.2 eV too low. Three more were stopped unfinished.", "properties": {"electron barrier": {"bar": "missed, with an error in a change of substrate of 0.63 eV, against a bar of 0.40 and 1.31 for predicting no change", "least_change_taken_as_resolved": "0.65 eV"}, "hole barrier": {"bar": "missed, with an error in a change of substrate of 0.80 eV, against a bar of 0.40 and 1.71 for predicting no change", "least_change_taken_as_resolved": "0.8 eV"}}, "failed": {"a barrier's change between two metals on one substrate": "an error of 0.44 eV, against a bar of 0.40 and 0.38 for predicting no change", "work of separation": "an error in a change of 1.04 J/m², against a bar of 0.45 and 0.54 for predicting no change"}}, "known_limit": "Against measurements of liquid metals on crystals with a gap, this method's works of separation did worse than predicting no change. They are those of ideal, clean faces, and can be many times the measured ones, above all on diamond, SiC and nitrides.", "warnings": ["Nothing tests how far the two crystals would react in time, or whether this interface could be grown. Other faces, endings or oxygen contents can give very different values."], "substrate": {"formula": "MoSe2", "space_group": "P6_3/mmc", "lattice_lengths_A": [3.31, 3.31, 13.126], "face": "(0001)", "cells_in_the_ending": 1, "outer_planes_before_relaxing": "Se, Mo at 1.7 Å", "on_the_relaxed_bare_face": "each element's outermost atom lies at a depth of 0.0 Å for Se and 1.7 Å for Mo", "hse06_gap_eV": 1.4, "r2scan_rvv10_gap_without_spin_orbit_coupling_eV": 1.0, "spin_orbit_coupling_included": true, "bare_ionisation_energy_eV": 5.4, "bare_electron_affinity_eV": 4.0}, "film": {"formula": "WC", "space_group": "P-6m2", "lattice_lengths_A": [2.905, 2.905, 2.833], "face": "(11-20)", "cells_in_the_ending": 1, "outer_planes_before_relaxing": "WC, WC at 1.5 Å, WC at 2.9 Å", "on_the_relaxed_bare_face": "each element's outermost atom lies at a depth of 0.0 Å for W and 0.1 Å for C", "note": "The lattice lengths are the unstrained crystal's, and the bare levels the strained film's.", "bare_work_function_eV": 4.75}, "fit": "2 cells of WC(11-20) on 3 of MoSe₂(0001), with [1-101] along [1-100], in 28.5 Å² and 68 atoms; the film is strained by +1.2% and −1.3% in the plane and +0.1% along its normal", "values": {"electron_barrier_eV": 0.43, "hole_barrier_eV": 0.98, "work_of_separation_J_per_m2": 1.21, "shortest_distance_across_A": 2.62, "interface_dipole_eV": 0.33}, "standard_errors": {}, "definitions": {"electron_barrier_eV": "The substrate's conduction edge less the Fermi level.", "hole_barrier_eV": "The Fermi level less the substrate's valence edge.", "work_of_separation_J_per_m2": "The energy to part the interface into two relaxed slabs, with the film still strained.", "shortest_distance_across_A": "The shortest distance between an atom of the substrate and one of the film.", "interface_dipole_eV": "How far joining raises the film's levels against the substrate's, from where a common vacuum level puts them."}, "search": ["the learned potential PET-MAD, with D3's dispersion, relaxed 32 placings, and has a work of separation of 1.33 J/m² for this one", "MoSe₂ ends, before relaxing and in one cell of its face, in Se, Mo at 1.7 Å", "WC ends, before relaxing and in one cell of its face, in WC, WC at 1.5 Å, WC at 2.9 Å"], "other_endings": [], "bonding": "shortest distance across 2.62 Å (W–Se, the film's atom first); contacts within 1.17 times their covalent radii and 0.7 Å of both atoms' shortest: W–Se 7.0 per nm² at 2.62–2.74 Å", "structure": {"cell_A": [[0.0, 5.733, 0.0], [-4.965, -2.867, 0.0], [0.0, 0.0, 50.4]], "symbols": "Se Mo Se Se Mo Se Se Mo Se Se Mo Se Se Mo Se Se Mo Se Se Mo Se Se Mo Se Se Mo Se Se Mo Se Se Mo Se Se Mo Se W C W C W C W C W C W C W C W C W C W C W C W C W C W C W C W C", "substrate_atoms": 36, "positions_from_the_learned_potential_A": [[-1.65, 0.96, 7.43], [-3.31, 1.91, 9.08], [-1.65, 0.95, 10.73], [-3.31, 1.91, 14.02], [-1.66, 0.96, 15.68], [-3.31, 1.91, 17.34], [-1.66, 0.96, 20.58], [-3.31, 1.91, 22.24], [-1.66, 0.96, 23.9], [-3.32, 1.91, 27.11], [-1.68, 0.99, 28.79], [-3.33, 1.97, 30.45], [-3.31, 3.82, 7.43], [-4.96, -0.96, 9.08], [-3.31, 3.82, 10.73], [0.0, 1.91, 14.02], [-3.31, -1.91, 15.68], [0.0, 1.91, 17.34], [-3.31, -1.91, 20.58], [0.0, 1.91, 22.24], [-3.31, -1.91, 23.9], [-0.01, 1.93, 27.13], [-3.31, 3.81, 28.76], [-4.95, -1.01, 30.4], [-4.96, 0.96, 7.43], [-1.65, 4.78, 9.08], [-4.96, 0.95, 10.73], [-1.66, 4.78, 14.02], [0.0, 3.82, 15.68], [-1.66, 4.78, 17.34], [0.0, 3.82, 20.58], [-1.66, 4.78, 22.24], [0.0, 3.82, 23.9], [-1.63, -0.94, 27.15], [-4.94, 0.97, 28.81], [-1.68, -0.94, 30.47], [-0.73, 3.09, 42.97], [-2.69, 3.62, 42.94], [-1.92, -0.58, 41.67], [-1.51, 1.56, 41.64], [-0.68, 3.0, 40.17], [-2.75, 3.73, 40.17], [-1.92, -0.57, 38.72], [-1.52, 1.58, 38.72], [-0.68, 3.01, 37.26], [-2.76, 3.73, 37.26], [-1.92, -0.58, 35.8], [-1.51, 1.58, 35.82], [-0.68, 3.01, 34.32], [-2.76, 3.72, 34.32], [-1.97, -0.49, 32.94], [-1.46, 1.48, 33.08], [-3.21, 1.65, 42.97], [-0.21, 5.06, 42.94], [-4.4, -2.01, 41.67], [-3.99, 0.13, 41.64], [-3.16, 1.57, 40.17], [-0.27, 5.16, 40.17], [-4.4, -2.01, 38.72], [-4.0, 0.15, 38.72], [-3.16, 1.58, 37.26], [-0.27, 5.16, 37.26], [-4.4, -2.01, 35.81], [-4.0, 0.14, 35.81], [-3.16, 1.57, 34.34], [-0.26, 5.16, 34.32], [-4.46, -1.91, 32.93], [-3.93, 0.06, 33.07]], "relaxed_positions_A": [[-1.65, 0.96, 7.43], [-3.31, 1.91, 9.08], [-1.65, 0.95, 10.73], [-3.31, 1.91, 14.02], [-1.66, 0.96, 15.68], [-3.31, 1.91, 17.34], [-1.66, 0.96, 20.58], [-3.31, 1.91, 22.24], [-1.66, 0.96, 23.9], [-3.27, 1.83, 27.1], [-1.63, 0.89, 28.77], [-3.27, 1.89, 30.46], [-3.31, 3.82, 7.43], [-4.96, -0.96, 9.08], [-3.31, 3.82, 10.73], [0.0, 1.91, 14.02], [-3.31, -1.91, 15.68], [0.0, 1.91, 17.34], [-3.31, -1.91, 20.58], [0.0, 1.91, 22.24], [-3.31, -1.91, 23.9], [0.04, 1.85, 27.13], [-3.24, 3.74, 28.74], [-4.89, -1.08, 30.4], [-4.96, 0.96, 7.43], [-1.65, 4.78, 9.08], [-4.96, 0.95, 10.73], [-1.66, 4.78, 14.02], [0.0, 3.82, 15.68], [-1.66, 4.78, 17.34], [0.0, 3.82, 20.58], [-1.66, 4.78, 22.24], [0.0, 3.82, 23.9], [-1.58, -1.01, 27.12], [-4.9, 0.91, 28.8], [-1.62, -1.02, 30.47], [-0.76, 3.17, 43.01], [-2.72, 3.7, 42.98], [-1.95, -0.5, 41.71], [-1.54, 1.65, 41.68], [-0.71, 3.08, 40.21], [-2.78, 3.81, 40.21], [-1.95, -0.49, 38.77], [-1.54, 1.66, 38.76], [-0.71, 3.09, 37.31], [-2.78, 3.81, 37.32], [-1.95, -0.5, 35.87], [-1.54, 1.66, 35.86], [-0.71, 3.08, 34.38], [-2.78, 3.8, 34.38], [-1.98, -0.44, 33.01], [-1.48, 1.54, 33.13], [-3.24, 1.74, 43.01], [-0.24, 5.14, 42.98], [-4.43, -1.93, 41.71], [-4.02, 0.21, 41.68], [-3.19, 1.65, 40.21], [-0.3, 5.24, 40.21], [-4.43, -1.93, 38.77], [-4.03, 0.23, 38.76], [-3.2, 1.66, 37.31], [-0.3, 5.24, 37.32], [-4.44, -1.93, 35.87], [-4.02, 0.22, 35.86], [-3.19, 1.66, 34.4], [-0.29, 5.24, 34.39], [-4.47, -1.87, 32.98], [-3.94, 0.12, 33.14]], "largest_force_eV_per_A": 0.041}, "run_times": ["structure search with the learned potential PET-MAD and D3 (68 atoms): 106 s on 16 vCPUs (Intel Xeon).", "r²SCAN+rVV10 potentials and edges of a bulk crystal in our DFT code (6 atoms): 5 s on 16 vCPUs (AMD EPYC).", "HSE06 band edges of a bulk crystal in our DFT code (6 atoms): 9 s on 16 vCPUs (AMD EPYC).", "r²SCAN+rVV10 relaxation of a slab in our DFT code, 3 runs (32 to 68 atoms): 69 to 778 s each on 16 vCPUs (Intel Xeon).", "r²SCAN+rVV10 single point of a slab in our DFT code, 3 runs (32 to 68 atoms): 93 to 217 s each on 16 vCPUs (Intel Xeon)."]}